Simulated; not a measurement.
{"material": "Pm-3m LaB₆(111) on Fdd2 Na₃NpO₆H₂(010)", "family": "metals on semiconductors and insulators", "design": {"substrate": "Na3NpO6H2", "film": "LaB6", "fit": 1}, "method": "One abrupt interface between two stoichiometric slabs in vacuum, at 0 K, with the film strained to the substrate. Indices are on the axes of each space group's standard setting. Each crystal was relaxed beforehand in r²SCAN+rVV10 in VASP. The learned potential PET-MAD ranked its faces and endings, and with D3 chose the arrangement, and but for magnetic metals and some other magnets set the film's thinning and inner displacements and each slab's far face, which DFT holds as they are. r²SCAN+rVV10 in our DFT code (PAW, 480 eV, dipole correction) relaxed up to 6 Å on each side of the interface, and the same atoms of each slab alone, for up to three pairs of endings. The values are those of the pair with the highest work of separation less the cost of its two cuts, which is the potential's less what the bare slabs gain in DFT. Band edges are those of the unstrained bulk crystals in HSE06, plus any spin–orbit shift from r²SCAN in VASP, lined up by the atoms' potentials in each slab's middle, and followed to the interface along any field there.", "check_against_measurements": {"summary": "The barriers were compared with published measurements on 249 pairs, whatever face was measured and with a pair's two barriers related by its measured gap, and were 0.45 eV off for electrons and 0.53 for holes (root mean square), with the largest misses on wide gaps. Their differences between two substrates under one metal beat predicting none, though for electrons only narrowly without the gaps of over 5 eV, but those between two metals on one substrate didn't: they were 0.44 eV off against 0.38, though 70% of those measured at 0.2 eV or more had the right sign. The works were compared with those of 62 pairs, mostly from liquid drops on ceramics or glass and then raised by 28% (the median by which the solid metals' calculated surface energies exceed their liquids' measured surface tensions), and were 0.76 J/m² too high on average, most of all on nitrides, SiC and diamond, and their differences were worse than predicting none (1.04 against 0.54 J/m²). The dipole is unchecked. Where two metals' barriers were calculated to differ by 0.65 eV or more, the measured difference was typically a third of that, so a ranking of metals is the calculation's, and may not hold in real contacts. The 25 electron barriers that were calculated at 0.6 eV or less, with 1.5 eV or more for holes, were 0.5 eV too low on average. About a fifth of the library was added after this comparison: most of its magnets, ordered alloys and semimetals, every crystal of over 24 atoms, and those with Pr, Nd or a noble gas. Eleven electron barriers with those metals, seven of them Cr's, were then 0.77 eV off, or 0.43 without Cr on BN, which was 2.2 eV too low. Three more were stopped unfinished.", "properties": {"electron barrier": {"bar": "missed, with an error in a change of substrate of 0.63 eV, against a bar of 0.40 and 1.31 for predicting no change", "least_change_taken_as_resolved": "0.65 eV"}, "hole barrier": {"bar": "missed, with an error in a change of substrate of 0.80 eV, against a bar of 0.40 and 1.71 for predicting no change", "least_change_taken_as_resolved": "0.8 eV"}}, "failed": {"a barrier's change between two metals on one substrate": "an error of 0.44 eV, against a bar of 0.40 and 0.38 for predicting no change", "work of separation": "an error in a change of 1.04 J/m², against a bar of 0.45 and 0.54 for predicting no change"}}, "known_limit": "Against measurements of liquid metals on crystals with a gap, this method's works of separation did worse than predicting no change. They are those of ideal, clean faces, and can be many times the measured ones, above all on diamond, SiC and nitrides.", "warnings": ["Nothing tests how far the two crystals would react in time, or whether this interface could be grown. Other faces, endings or oxygen contents can give very different values."], "caution": "Some of these results are doubtful; see the notes after them.", "substrate": {"formula": "Na3NpO6H2", "space_group": "Fdd2", "lattice_lengths_A": [5.815, 19.865, 10.319], "face": "(010)", "cells_in_the_ending": 1, "outer_planes_before_relaxing": "H, Na at 0.4 Å, O₃ at 0.9 Å, NaNp at 2.1 Å", "on_the_relaxed_bare_face": "each element's outermost atom lies at a depth of 0.0 Å for H, 0.8 Å for Na, 0.8 Å for O and 2.1 Å for Np", "hse06_gap_eV": 2.81, "r2scan_rvv10_gap_without_spin_orbit_coupling_eV": 1.38, "spin_orbit_coupling_included": true, "bare_ionisation_energy_eV": 6.21, "bare_electron_affinity_eV": 3.4}, "film": {"formula": "LaB6", "space_group": "Pm-3m", "lattice_lengths_A": [4.148, 4.148, 4.148], "face": "(111)", "cells_in_the_ending": 1, "outer_planes_before_relaxing": "B₃, La at 0.5 Å, B₃ at 1.0 Å, B₃ at 2.4 Å", "on_the_relaxed_bare_face": "each element's outermost atom lies at a depth of 0.0 Å for B and 0.4 Å for La", "note": "The lattice lengths are the unstrained crystal's, and the bare levels the strained film's.", "bare_work_function_eV": 3.87}, "fit": "1 cell of LaB₆(111) on 1 of Na₃NpO₆H₂(010), with [1-10] along [100], in 30.0 Å² and 95 atoms; the film is strained by +1.6% and −0.9% in the plane and −0.3% along its normal", "values": {"electron_barrier_eV": 0.84, "hole_barrier_eV": 1.97, "work_of_separation_J_per_m2": 1.51, "shortest_distance_across_A": 1.43, "interface_dipole_eV": -0.37}, "standard_errors": {"electron_barrier_eV": 0.2, "hole_barrier_eV": 0.2, "interface_dipole_eV": 0.2}, "definitions": {"electron_barrier_eV": "The substrate's conduction edge less the Fermi level.", "hole_barrier_eV": "The Fermi level less the substrate's valence edge.", "work_of_separation_J_per_m2": "The energy to part the interface into two relaxed slabs, with the film still strained.", "shortest_distance_across_A": "The shortest distance between an atom of the substrate and one of the film.", "interface_dipole_eV": "How far joining raises the film's levels against the substrate's, from where a common vacuum level puts them.", "standard_errors": "Rough allowances for tied endings, a field in a slab, charge in r²SCAN's bands or a semimetal's gap on the k-mesh. They aren't statistical, and leave out the method's own error."}, "search": ["the learned potential PET-MAD, with D3's dispersion, relaxed 32 placings, and has a work of separation of 1.70 J/m² for this one", "Na₃NpO₆H₂ ends, before relaxing and in one cell of its face, in H, Na at 0.4 Å, O₃ at 0.9 Å, NaNp at 2.1 Å", "LaB₆ ends, before relaxing and in one cell of its face, in B₃, La at 0.5 Å, B₃ at 1.0 Å, B₃ at 2.4 Å"], "other_endings": [], "bonding": "shortest distance across 1.43 Å (B–O, the film's atom first); contacts within 1.17 times their covalent radii and 0.7 Å of both atoms' shortest: B–O 3.3 per nm² at 1.43 Å, La–O 3.3 per nm² at 2.29 Å, B–Na 3.3 per nm² at 2.91 Å", "structure": {"cell_A": [[5.815, 0.0, 0.0], [2.908, 5.159, 0.0], [0.0, 0.0, 50.4]], "symbols": "H Na O O O Na Np O O O Na H H Na O O O Na Np O O O Na H H Na O O O Na Np O O O Na H H Na O O O Na Np O O O Na H H Na O O O Na Np O O O Na H B B B La B B B B B B La B B B B B B La B B B B B B La B B B B B B La B B B", "substrate_atoms": 60, "positions_from_the_learned_potential_A": [[1.31, 0.86, 7.44], [4.44, 0.94, 8.28], [0.82, 0.8, 8.25], [6.04, 4.33, 8.5], [3.58, 2.95, 8.41], [1.57, 2.64, 9.55], [4.48, 4.26, 9.53], [5.37, 2.89, 10.7], [2.92, 4.39, 10.61], [2.45, 0.75, 10.73], [4.6, 0.96, 11.46], [2.04, 0.92, 11.6], [3.4, 3.47, 12.45], [5.95, 3.49, 12.82], [3.74, 3.3, 13.34], [1.38, 1.67, 13.43], [3.83, 0.32, 13.44], [2.91, 5.15, 14.57], [2.91, 1.66, 14.57], [1.98, 0.32, 15.69], [4.44, 1.67, 15.71], [2.07, 3.3, 15.79], [5.68, 3.49, 16.32], [2.47, 3.46, 16.68], [3.92, 0.88, 17.42], [1.32, 0.91, 17.78], [3.53, 0.72, 18.3], [2.98, 4.25, 18.39], [6.34, 2.9, 18.41], [4.36, 2.57, 19.53], [7.27, 4.24, 19.53], [2.38, 2.9, 20.66], [5.74, 4.25, 20.67], [5.2, 0.72, 20.76], [1.59, 0.91, 21.28], [4.8, 0.88, 21.64], [6.26, 3.46, 22.39], [3.05, 3.49, 22.75], [6.65, 3.3, 23.27], [4.29, 1.67, 23.36], [0.93, 0.32, 23.37], [5.82, 5.15, 24.5], [5.82, 1.66, 24.5], [4.89, 0.32, 25.62], [1.53, 1.67, 25.64], [4.98, 3.3, 25.73], [2.76, 3.5, 26.09], [5.24, 3.41, 26.65], [5.57, 0.61, 27.37], [3.25, 0.83, 27.16], [5.53, 0.56, 28.34], [5.37, 4.28, 28.38], [3.03, 2.69, 28.39], [6.66, 2.49, 29.24], [3.77, 4.15, 29.46], [4.84, 2.91, 30.88], [8.0, 4.01, 30.7], [1.64, 0.74, 30.53], [3.89, 0.81, 30.08], [1.37, 0.71, 31.46], [2.7, 3.61, 42.96], [6.91, 3.61, 42.96], [1.9, 2.21, 42.96], [4.8, 1.45, 42.56], [3.94, 4.39, 42.24], [5.66, 4.38, 42.23], [1.9, 0.72, 42.25], [2.76, 0.24, 40.76], [1.03, 0.24, 40.76], [4.8, 3.89, 40.75], [1.9, 3.18, 40.2], [3.93, 0.95, 39.79], [5.68, 0.96, 39.79], [4.8, 2.49, 39.79], [5.66, 1.99, 38.34], [3.93, 1.96, 38.34], [4.82, 0.46, 38.33], [4.8, 4.91, 37.87], [6.83, 2.7, 37.36], [2.77, 2.68, 37.36], [7.72, 4.22, 37.35], [2.77, 3.68, 35.9], [6.84, 3.69, 35.9], [1.89, 2.15, 35.95], [4.8, 1.44, 35.52], [3.94, 4.38, 34.91], [5.66, 4.39, 34.91], [1.89, 0.76, 35.01], [2.76, 0.38, 33.53], [1.02, 0.37, 33.54], [4.81, 3.99, 33.4], [1.9, 3.36, 32.89], [4.02, 1.17, 32.87], [5.58, 1.16, 32.87], [4.82, 2.65, 32.28]], "relaxed_positions_A": [[1.31, 0.86, 7.44], [4.44, 0.94, 8.28], [0.82, 0.8, 8.25], [6.04, 4.33, 8.5], [3.58, 2.95, 8.41], [1.57, 2.64, 9.55], [4.48, 4.26, 9.53], [5.37, 2.89, 10.7], [2.92, 4.39, 10.61], [2.45, 0.75, 10.73], [4.6, 0.96, 11.46], [2.04, 0.92, 11.6], [3.4, 3.47, 12.45], [5.95, 3.49, 12.82], [3.74, 3.3, 13.34], [1.38, 1.67, 13.43], [3.83, 0.32, 13.44], [2.91, 5.15, 14.57], [2.91, 1.66, 14.57], [1.98, 0.32, 15.69], [4.44, 1.67, 15.71], [2.07, 3.3, 15.79], [5.68, 3.49, 16.32], [2.47, 3.46, 16.68], [3.92, 0.88, 17.42], [1.32, 0.91, 17.78], [3.53, 0.72, 18.3], [2.98, 4.25, 18.39], [6.34, 2.9, 18.41], [4.36, 2.57, 19.53], [7.27, 4.24, 19.53], [2.38, 2.9, 20.66], [5.74, 4.25, 20.67], [5.2, 0.72, 20.76], [1.59, 0.91, 21.28], [4.8, 0.88, 21.64], [6.26, 3.46, 22.39], [3.05, 3.49, 22.75], [6.65, 3.3, 23.27], [4.29, 1.67, 23.36], [0.93, 0.32, 23.37], [5.82, 5.15, 24.5], [5.82, 1.66, 24.5], [4.89, 0.32, 25.62], [1.53, 1.67, 25.64], [4.98, 3.3, 25.73], [2.76, 3.51, 26.16], [5.26, 3.36, 26.66], [5.63, 0.62, 27.35], [3.27, 0.84, 27.16], [5.6, 0.58, 28.33], [5.41, 4.31, 28.42], [3.11, 2.7, 28.42], [6.71, 2.51, 29.23], [3.82, 4.18, 29.49], [4.94, 2.88, 30.9], [8.03, 4.04, 30.68], [1.66, 0.77, 30.58], [3.91, 0.83, 30.04], [1.25, 0.72, 31.46], [2.64, 3.57, 43.01], [6.84, 3.56, 43.01], [1.83, 2.16, 43.01], [4.73, 1.41, 42.61], [3.88, 4.34, 42.29], [5.6, 4.34, 42.28], [1.83, 0.68, 42.3], [2.7, 0.19, 40.81], [0.97, 0.2, 40.81], [4.74, 3.84, 40.8], [1.83, 3.14, 40.25], [3.86, 0.91, 39.84], [5.61, 0.92, 39.84], [4.73, 2.44, 39.84], [5.59, 1.95, 38.39], [3.86, 1.91, 38.39], [4.76, 0.42, 38.38], [4.74, 4.87, 37.92], [6.76, 2.66, 37.43], [2.71, 2.64, 37.42], [7.65, 4.19, 37.41], [2.7, 3.65, 35.96], [6.77, 3.66, 35.96], [1.82, 2.12, 36.01], [4.74, 1.41, 35.58], [3.87, 4.35, 34.97], [5.61, 4.36, 34.98], [1.82, 0.73, 35.06], [2.71, 0.36, 33.6], [0.95, 0.34, 33.59], [4.73, 3.96, 33.45], [1.83, 3.39, 32.84], [3.97, 1.15, 32.93], [5.53, 1.18, 32.92], [4.81, 2.64, 32.3]], "largest_force_eV_per_A": 0.068}, "notes_on_the_results": {"warnings": ["The Fermi level has reached r²SCAN's own conduction band, whose carriers hold it back, so the barriers are less sure. The edges are read just behind the relaxed atoms.", "The joined cell has rearranged, moving an atom of Na in Na₃NpO₆H₂ by 1.3 Å, and another search could end elsewhere."]}, "run_times": ["structure search with the learned potential PET-MAD and D3 (95 atoms): 227 s on 16 vCPUs (AMD EPYC).", "r²SCAN+rVV10 potentials and edges of a bulk crystal in our DFT code (24 atoms): 28 s on 16 vCPUs (AMD EPYC).", "HSE06 band edges of a bulk crystal in our DFT code (24 atoms): 240 s on 16 vCPUs (AMD EPYC).", "r²SCAN+rVV10 relaxation of a slab in our DFT code, 2 runs (60 to 95 atoms): 336 to 2,013 s each on 16 vCPUs (AMD EPYC, Intel Xeon).", "r²SCAN+rVV10 single point of a slab in our DFT code, 2 runs (60 to 95 atoms): 142 to 1,051 s each on 16 vCPUs (AMD EPYC).", "r²SCAN+rVV10 relaxation of a slab in our DFT code (35 atoms): 39 s on 16 vCPUs (AMD EPYC).", "r²SCAN+rVV10 single point of a slab in our DFT code (35 atoms): 17 s on 16 vCPUs (AMD EPYC)."]}